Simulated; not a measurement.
{"material": "Im-3m Cs(110) on Immm Na₂PtO₂(001)", "family": "metals on semiconductors and insulators", "design": {"substrate": "Na2PtO2", "film": "Cs", "fit": 1}, "method": "One abrupt interface between two stoichiometric slabs in vacuum, at 0 K, with the film strained to the substrate. Indices are on the axes of each space group's standard setting. Each crystal was relaxed beforehand in r²SCAN+rVV10 in VASP. The learned potential PET-MAD ranked its faces and endings, and with D3 chose the arrangement, and but for magnetic metals and some other magnets set the film's thinning and inner displacements and each slab's far face, which DFT holds as they are. r²SCAN+rVV10 in our DFT code (PAW, 480 eV, dipole correction) relaxed up to 6 Å on each side of the interface, and the same atoms of each slab alone, for up to three pairs of endings. The values are those of the pair with the highest work of separation less the cost of its two cuts, which is the potential's less what the bare slabs gain in DFT. Band edges are those of the unstrained bulk crystals in HSE06, plus any spin–orbit shift from r²SCAN in VASP, lined up by the atoms' potentials in each slab's middle, and followed to the interface along any field there.", "check_against_measurements": {"summary": "The barriers were compared with published measurements on 249 pairs, whatever face was measured and with a pair's two barriers related by its measured gap, and were 0.45 eV off for electrons and 0.53 for holes (root mean square), with the largest misses on wide gaps. Their differences between two substrates under one metal beat predicting none, though for electrons only narrowly without the gaps of over 5 eV, but those between two metals on one substrate didn't: they were 0.44 eV off against 0.38, though 70% of those measured at 0.2 eV or more had the right sign. The works were compared with those of 62 pairs, mostly from liquid drops on ceramics or glass and then raised by 28% (the median by which the solid metals' calculated surface energies exceed their liquids' measured surface tensions), and were 0.76 J/m² too high on average, most of all on nitrides, SiC and diamond, and their differences were worse than predicting none (1.04 against 0.54 J/m²). The dipole is unchecked. Where two metals' barriers were calculated to differ by 0.65 eV or more, the measured difference was typically a third of that, so a ranking of metals is the calculation's, and may not hold in real contacts. The 25 electron barriers that were calculated at 0.6 eV or less, with 1.5 eV or more for holes, were 0.5 eV too low on average. About a fifth of the library was added after this comparison: most of its magnets, ordered alloys and semimetals, every crystal of over 24 atoms, and those with Pr, Nd or a noble gas. Eleven electron barriers with those metals, seven of them Cr's, were then 0.77 eV off, or 0.43 without Cr on BN, which was 2.2 eV too low. Three more were stopped unfinished.", "properties": {"electron barrier": {"bar": "missed, with an error in a change of substrate of 0.63 eV, against a bar of 0.40 and 1.31 for predicting no change", "least_change_taken_as_resolved": "0.65 eV"}, "hole barrier": {"bar": "missed, with an error in a change of substrate of 0.80 eV, against a bar of 0.40 and 1.71 for predicting no change", "least_change_taken_as_resolved": "0.8 eV"}}, "failed": {"a barrier's change between two metals on one substrate": "an error of 0.44 eV, against a bar of 0.40 and 0.38 for predicting no change", "work of separation": "an error in a change of 1.04 J/m², against a bar of 0.45 and 0.54 for predicting no change"}}, "known_limit": "Against measurements of liquid metals on crystals with a gap, this method's works of separation did worse than predicting no change. They are those of ideal, clean faces, and can be many times the measured ones, above all on diamond, SiC and nitrides. Our DFT code often warns that a k-mesh, which is shifted off Γ, lacks the crystal's symmetry. For 107 bulk crystals with that warning, the HSE06 gaps were within 0.1 eV of VASP's. Its effect on the slabs is untested.", "warnings": ["Nothing tests how far the two crystals would react in time, or whether this interface could be grown. Other faces, endings or oxygen contents can give very different values."], "substrate": {"formula": "Na2PtO2", "space_group": "Immm", "lattice_lengths_A": [3.136, 4.539, 9.351], "face": "(001)", "cells_in_the_ending": 1, "outer_planes_before_relaxing": "Na, O at 0.3 Å, Pt at 1.6 Å, O at 3.0 Å", "on_the_relaxed_bare_face": "each element's outermost atom lies at a depth of 0.0 Å for Na, 0.2 Å for O and 1.5 Å for Pt", "hse06_gap_eV": 3.19, "r2scan_rvv10_gap_without_spin_orbit_coupling_eV": 1.97, "spin_orbit_coupling_included": true, "bare_ionisation_energy_eV": 3.62, "bare_electron_affinity_eV": 0.43}, "film": {"formula": "Cs", "space_group": "Im-3m", "lattice_lengths_A": [6.161, 6.161, 6.161], "face": "(110)", "cells_in_the_ending": 1, "outer_planes_before_relaxing": "Cs, Cs at 4.4 Å", "note": "The lattice lengths are the unstrained crystal's, and the bare levels the strained film's.", "bare_work_function_eV": 2.1}, "fit": "1 cell of Cs(110) on 2 of Na₂PtO₂(001), with [1-11] along [110], in 28.5 Å² and 43 atoms; the film is strained by +4.2% and +1.8% in the plane and −2.1% along its normal", "values": {"electron_barrier_eV": 0.78, "hole_barrier_eV": 2.41, "work_of_separation_J_per_m2": 0.41, "shortest_distance_across_A": 3.03, "interface_dipole_eV": 0.89}, "standard_errors": {}, "definitions": {"electron_barrier_eV": "The substrate's conduction edge less the Fermi level.", "hole_barrier_eV": "The Fermi level less the substrate's valence edge.", "work_of_separation_J_per_m2": "The energy to part the interface into two relaxed slabs, with the film still strained.", "shortest_distance_across_A": "The shortest distance between an atom of the substrate and one of the film.", "interface_dipole_eV": "How far joining raises the film's levels against the substrate's, from where a common vacuum level puts them."}, "search": ["the learned potential PET-MAD, with D3's dispersion, relaxed 32 placings, and has a work of separation of 0.53 J/m² for this one", "Na₂PtO₂ ends, before relaxing and in one cell of its face, in Na, O at 0.3 Å, Pt at 1.6 Å, O at 3.0 Å"], "other_endings": [], "bonding": "shortest distance across 3.03 Å (Cs–O, the film's atom first); contacts within 1.17 times their covalent radii and 0.7 Å of both atoms' shortest: Cs–O 7.0 per nm² at 3.03 Å, Cs–Na 14.1 per nm² at 3.69–3.72 Å", "structure": {"cell_A": [[3.136, 4.539, 0.0], [-3.136, 4.539, 0.0], [0.0, 0.0, 40.96]], "symbols": "Na O Pt O Na Na O Pt O Na Na O Pt O Na Na O Pt O Na Na O Pt O Na Na O Pt O Na Na O Pt O Na Na O Pt O Na Cs Cs Cs", "substrate_atoms": 40, "positions_from_the_learned_potential_A": [[-0.0, 0.01, 6.53], [0.0, 2.28, 6.7], [-1.56, 6.81, 8.0], [0.01, 2.27, 9.33], [3.13, 4.54, 9.72], [-1.56, 6.81, 11.06], [1.57, 4.54, 11.42], [0.0, 4.54, 12.74], [1.57, 4.54, 14.07], [-1.57, 6.81, 14.39], [-0.0, 9.08, 15.77], [0.0, 2.27, 16.09], [-1.57, 6.81, 17.42], [0.0, 6.81, 18.74], [-3.13, 4.54, 19.08], [-1.57, 6.81, 20.39], [1.58, 4.54, 20.87], [0.0, 9.07, 22.21], [-1.56, 4.53, 23.55], [-1.56, 6.8, 23.41], [-0.0, 4.55, 6.53], [0.0, 6.82, 6.7], [-1.56, 2.27, 8.0], [0.01, 6.81, 9.33], [-0.0, 4.54, 9.72], [-1.56, 2.27, 11.06], [-1.57, 4.54, 11.42], [0.0, 9.08, 12.74], [-1.57, 4.54, 14.07], [-1.57, 2.27, 14.39], [-0.0, 4.54, 15.77], [-0.0, 6.81, 16.09], [1.57, 6.81, 17.42], [0.0, 2.28, 18.75], [0.01, 4.54, 19.08], [-1.57, 2.27, 20.39], [-1.57, 4.54, 20.88], [0.0, 4.53, 22.2], [1.57, 4.53, 23.55], [1.57, 6.8, 23.4], [-0.02, 3.35, 34.43], [-0.02, 7.89, 30.17], [0.01, 4.52, 25.97]], "relaxed_positions_A": [[-0.0, 0.01, 6.53], [0.0, 2.28, 6.7], [-1.56, 6.81, 8.0], [0.01, 2.27, 9.33], [3.13, 4.54, 9.72], [-1.56, 6.81, 11.06], [1.57, 4.54, 11.42], [0.0, 4.54, 12.74], [1.57, 4.54, 14.07], [-1.57, 6.81, 14.39], [0.0, 9.08, 15.77], [0.0, 2.27, 16.09], [-1.57, 6.81, 17.42], [0.0, 6.81, 18.74], [-3.13, 4.54, 19.08], [-1.57, 6.81, 20.44], [1.58, 4.54, 20.81], [0.0, 9.07, 22.15], [-1.56, 4.53, 23.46], [-1.56, 6.8, 23.58], [-0.0, 4.55, 6.53], [0.0, 6.82, 6.7], [-1.56, 2.27, 8.0], [0.01, 6.81, 9.33], [-0.0, 4.54, 9.72], [-1.56, 2.27, 11.06], [-1.57, 4.54, 11.42], [0.0, 9.08, 12.74], [-1.57, 4.54, 14.07], [-1.57, 2.27, 14.39], [0.0, 4.54, 15.77], [0.0, 6.81, 16.09], [1.57, 6.81, 17.42], [0.0, 2.27, 18.74], [0.0, 4.54, 19.09], [-1.57, 2.27, 20.43], [-1.57, 4.54, 20.81], [0.0, 4.53, 22.14], [1.56, 4.53, 23.46], [1.57, 6.8, 23.58], [-0.02, 3.43, 34.41], [-0.02, 7.97, 30.15], [-0.0, 4.51, 26.06]], "largest_force_eV_per_A": 0.033}, "run_times": ["structure search with the learned potential PET-MAD and D3 (43 atoms): 100 s on 16 vCPUs (Intel Xeon).", "r²SCAN+rVV10 potentials and edges of a bulk crystal in our DFT code (5 atoms): 5 s on 16 vCPUs (AMD EPYC).", "HSE06 band edges of a bulk crystal in our DFT code (5 atoms): 7 s on 16 vCPUs (AMD EPYC).", "r²SCAN+rVV10 relaxation of a slab in our DFT code, 2 runs (3 to 43 atoms): 20 to 364 s each on 16 vCPUs (Intel Xeon).", "r²SCAN+rVV10 single point of a slab in our DFT code, 2 runs (3 to 43 atoms): 20 to 423 s each on 16 vCPUs (Intel Xeon).", "r²SCAN+rVV10 relaxation of a slab in our DFT code (40 atoms): 64 s on 16 vCPUs (Intel Xeon).", "r²SCAN+rVV10 single point of a slab in our DFT code (40 atoms): 44 s on 16 vCPUs (AMD EPYC)."]}